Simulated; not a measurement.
{"formula": "Ba9SrTi10O30", "space_group": "P4", "property": "the electronic and static permittivities, Born charges and optical vibrations at Γ", "method": {"name": "the dielectric response, starting from the crystal as relaxed in PBEsol", "program": "our DFT code", "run_in": "PBEsol", "as_run": ["Our DFT code calculated the response to a field and the vibrations at Γ by perturbation theory in PBEsol, for the relaxed crystal."], "by_quantity": ["birefringence: PBEsol, of the electrons alone, at long wavelengths; in size", "refractive index: PBEsol, of the electrons alone, at long wavelengths"], "in_general": "Perturbation theory gives the electronic permittivity and, except in most magnets, the Born charges. Where it can't take the ground state's functional, another stands in. Harmonic vibrations give the ions' part. Against measurements, r²SCAN's electronic permittivity was typically 5% off (HSE06's 2%), at worst 31% high or 66% low, and the top frequency 3%. Across 120 crystals, r²SCAN's static permittivity was typically 4% off below 20, and 21% above. Our DFT code gives the electrons' response and force constants. A repeat uses VASP. Our own scripts take slopes where runs give only forces or Berry phases, impose symmetry and sum rules, find the modes, and apply Gonze and Lee's formulas.", "caveats": ["But for a few atoms, the crystal's cell is nearly 10 copies of a smaller one. The smaller cell's bands and phonon branches are folded into this one's zone, so a gap may be direct, or a state or mode lie at Γ, only by that folding.", "The real crystal has Ba and Sr at random. This is an ordered model of it, in a supercell of ten formula units."]}, "notes": ["Our DFT code calculated the response to a field and the vibrations at Γ by perturbation theory in PBEsol, for the relaxed crystal.", "But for a few atoms, the crystal's cell is nearly 10 copies of a smaller one. The smaller cell's bands and phonon branches are folded into this one's zone, so a gap may be direct, or a state or mode lie at Γ, only by that folding."], "caution": "Some of these results are doubtful; see the notes after them.", "values": {"electronic_permittivity": 6.21, "static_permittivity": null, "refractive_index": 2.491, "birefringence": 0.136, "lowest_optical_vibration_at_Γ_in_cm⁻¹": -105, "highest_vibration_at_Γ_without_the_longitudinal_shift_in_cm⁻¹": 763, "highest_vibration_at_Γ_with_the_longitudinal_shift_in_cm⁻¹": 763}, "structure": {"cell": {"a": 8.83, "c": 8.06}, "sites": [["Ba", "1a", 0, 0, 0], ["Ba", "4d", 0.1996, 0.4006, -0.0005], ["Ba", "4d", 0.1997, 0.4002, 0.5001], ["Sr", "1a", 0, 0, 0.493], ["Ti", "1b", 0.5, 0.5, 0.2428], ["Ti", "1b", 0.5, 0.5, 0.7422], ["Ti", "4d", 0.0998, 0.7011, 0.2437], ["Ti", "4d", 0.0993, 0.7019, 0.7411], ["O", "1b", 0.5, 0.5, 0.0138], ["O", "1b", 0.5, 0.5, 0.5136], ["O", "2c", 0, 0.5, 0.2601], ["O", "2c", 0, 0.5, 0.757], ["O", "4d", 0.0987, 0.1976, 0.2625], ["O", "4d", 0.0992, 0.1989, 0.7578], ["O", "4d", 0.0995, 0.7011, 0.0146], ["O", "4d", 0.0989, 0.7045, 0.513], ["O", "4d", 0.3002, 0.6011, 0.2593], ["O", "4d", 0.3, 0.601, 0.7583]], "relaxed_in": "PBEsol", "starting_structure": "a guess, made by putting Sr on some of the Ba sites of a supercell of BaTiO3"}, "notes_on_the_results": {"notes": ["Electronic permittivity ε∞, with the ions held: 6.43 in the plane of a and b and 5.76 along c, with a mean of 6.21. Well below the gap and above the vibrations, the mean gives a refractive index of 2.491, and the birefringence is 0.136, with the lower index for a field along c.", "Born charges in e, as means over directions, with their range over an element's sites: Ba +2.79, Sr +2.60, Ti +6.62 to +6.65, O −3.25 to −2.93.", "The static permittivity is too unsure to count as a result. A vibration at Γ is imaginary, at 105i cm⁻¹, so in PBEsol the crystal would distort, unless zero-point motion or heat holds it. The ions' response holds only at a minimum. From the electrons and the real vibrations alone, the static permittivity would be 9.63 in the plane of a and b and 31.7 along c, with a mean of 17.0.", "Optical vibrations at Γ, without the longitudinal shift, run from 105i to 763 cm⁻¹, and number 147. Other imaginary ones lie at 63i cm⁻¹. The lowest one's kinetic energy is 55% O and 44% Ti, and the highest one's 93% O. With the field that a long polar wave brings, the polar vibrations reach 758 cm⁻¹ at most, so the highest frequency is still the 763 of one that isn't polar.", "By site, the lowest vibration's kinetic energy is 18% Ti4 and 17% Ti3."], "on_the_method": {"caveats": ["The static permittivity is too unsure to count as a result. A vibration at Γ is imaginary, at 105i cm⁻¹, so in PBEsol the crystal would distort, unless zero-point motion or heat holds it.", "Other imaginary ones lie at 63i cm⁻¹."]}}, "run_times": {"this_calculation": ["Our DFT code, PBEsol DFPT Γ-point phonons, permittivity and Born charges with their ground state (50 atoms, 36 k-points, 4×4×4 k-mesh for the field's response in a reduced basis): 2.3 h on 16 vCPUs (AMD EPYC)."]}}